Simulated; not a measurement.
{"material": "amorphous Si₅₂Mg₄₈ oxide", "family": "silicate, aluminate and oxynitride glasses", "design": {"Al": 0, "Mg": 48, "Sr": 0, "La": 0, "Y": 0, "Sc": 0, "Ta": 0, "Ti": 0, "nitrogen": 0}, "nominal_atomic_percent": {"Si": 20.64, "Mg": 19.05, "O": 60.32}, "method": "One small cell of this glass, which a learned potential quenched from the melt. r²SCAN in the DFT code relaxed the atoms without spin, in a cell whose volume the potential had set, and HSE06 was run on the result. A gap lies between a cell's highest filled and lowest empty levels at Γ, so tail and defect states count. The formation energy is from the elements' crystals and O₂ and N₂ molecules, with no correction. The quench is many orders of magnitude faster than any real melt's, and the glass has no hydrogen or pores, so a deposited film may be denser or lighter. This composition may crystallise or unmix when it is really melted.", "check_against_measurements": "None of these values has been checked against measurements.", "atoms_in_the_cell": {"Mg": 15, "O": 49, "Si": 17}, "shows_crystalline_order": false, "formation_energy_ev_per_atom": -2.934, "r2scan_gap_ev": 4.243, "hse06_gap_ev": 5.347, "relaxation": {"converged": true, "steps": 5, "energy_change_ev": -0.075, "largest_force_left_ev_per_angstrom": 0.048}, "structure_from_the_learned_potential": {"cubic_cell_side_angstrom": 10.151, "positions_angstrom": {"Mg": [[9.092, 6.07, 0.726], [2.601, 0.747, 5.826], [6.423, 0.391, 1.678], [1.23, 2.444, 9.832], [3.662, 3.605, 0.986], [4.127, 5.374, 3.702], [9.996, 7.823, 7.761], [7.772, 9.735, 7.452], [7.79, 6.822, 5.879], [5.545, 10.085, 4.551], [2.611, 3.394, 6.771], [4.756, 8.24, 1.511], [2.82, 6.334, 6.556], [7.838, 1.925, 9.906], [6.996, 5.334, 3.303]], "O": [[6.003, 5.506, 7.8], [3.203, 1.875, 0.04], [1.814, 8.031, 7.541], [4.204, 7.415, 7.901], [5.875, 7.155, 9.902], [6.418, 8.917, 2.862], [9.999, 6.18, 9.154], [1.083, 8.24, 4.461], [1.533, 4.979, 7.316], [3.531, 9.578, 4.685], [4.878, 4.723, 0.111], [6.468, 5.378, 5.258], [5.519, 1.365, 8.747], [9.132, 8.836, 6.164], [7.331, 5.421, 1.223], [3.889, 1.821, 6.749], [6.803, 7.921, 7.388], [1.073, 6.64, 1.479], [2.665, 4.694, 2.618], [1.917, 2.573, 5.147], [3.432, 9.92, 8.576], [6.144, 3.124, 6.781], [6.193, 0.444, 6.349], [0.972, 2.048, 7.902], [4.041, 4.731, 6.153], [2.763, 8.429, 2.441], [6.401, 2.313, 1.094], [0.596, 9.2, 0.879], [9.296, 3.88, 8.084], [7.981, 6.968, 3.852], [5.409, 3.964, 3.066], [9.426, 6.184, 6.688], [9.512, 2.576, 0.697], [8.452, 1.419, 8.068], [1.782, 4.191, 0.335], [9.01, 8.913, 9.004], [10.039, 4.663, 2.147], [8.564, 7.943, 1.422], [0.657, 0.453, 5.083], [4.865, 9.979, 0.649], [8.155, 0.234, 0.799], [3.283, 6.917, 4.676], [9.443, 2.534, 5.817], [7.925, 3.378, 2.932], [2.812, 7.943, 10.123], [8.971, 9.38, 3.585], [5.155, 6.45, 2.171], [6.08, 1.383, 3.417], [0.069, 2.249, 3.239]], "Si": [[9.981, 9.205, 4.85], [7.93, 8.279, 2.945], [3.011, 8.367, 8.542], [9.126, 9.184, 0.415], [2.69, 8.294, 4.124], [9.582, 2.395, 7.46], [5.793, 7.036, 8.253], [5.455, 1.682, 7.107], [0.453, 2.077, 4.783], [10.142, 5.257, 7.814], [1.447, 5.027, 1.653], [4.245, 0.766, 9.635], [6.375, 2.764, 2.652], [9.382, 3.144, 2.187], [5.815, 5.787, 0.789], [5.649, 4.643, 6.451], [1.734, 8.086, 1.189]]}}, "structure_relaxed_by_dft": {"cubic_cell_side_angstrom": 10.151, "positions_angstrom": {"Mg": [[9.082, 6.058, 0.718], [2.619, 0.802, 5.745], [6.435, 0.399, 1.687], [1.227, 2.449, 9.814], [3.65, 3.62, 0.972], [4.125, 5.361, 3.717], [9.998, 7.821, 7.769], [7.769, 9.733, 7.447], [7.799, 6.768, 5.89], [5.557, 10.091, 4.546], [2.587, 3.402, 6.791], [4.737, 8.224, 1.45], [2.811, 6.321, 6.571], [7.841, 1.952, 9.903], [7.005, 5.321, 3.302]], "O": [[6.004, 5.493, 7.802], [3.206, 1.88, 0.034], [1.82, 8.002, 7.566], [4.21, 7.399, 7.905], [5.891, 7.152, 9.902], [6.43, 8.927, 2.87], [9.988, 6.186, 9.154], [1.096, 8.251, 4.494], [1.521, 4.978, 7.336], [3.538, 9.581, 4.667], [4.874, 4.729, 0.114], [6.46, 5.357, 5.259], [5.517, 1.355, 8.75], [9.166, 8.873, 6.181], [7.323, 5.421, 1.226], [3.871, 1.821, 6.764], [6.813, 7.909, 7.375], [1.088, 6.629, 1.467], [2.666, 4.697, 2.628], [1.917, 2.606, 5.138], [3.436, 9.906, 8.59], [6.127, 3.112, 6.775], [6.178, 0.442, 6.354], [0.971, 2.068, 7.887], [4.039, 4.725, 6.147], [2.765, 8.418, 2.441], [6.417, 2.314, 1.086], [0.591, 9.159, 0.845], [9.285, 3.883, 8.086], [7.969, 6.959, 3.863], [5.416, 3.975, 3.032], [9.439, 6.196, 6.695], [9.503, 2.6, 0.694], [8.461, 1.413, 8.079], [1.772, 4.173, 0.352], [8.978, 8.893, 9.008], [10.025, 4.686, 2.145], [8.546, 7.932, 1.429], [0.679, 0.475, 5.047], [4.87, 9.986, 0.663], [8.172, 0.246, 0.81], [3.298, 6.922, 4.679], [9.448, 2.532, 5.817], [7.922, 3.376, 2.936], [2.849, 7.931, 10.138], [8.971, 9.37, 3.597], [5.149, 6.468, 2.17], [6.061, 1.392, 3.409], [0.088, 2.279, 3.228]], "Si": [[9.992, 9.229, 4.855], [7.929, 8.27, 2.959], [3.027, 8.352, 8.548], [9.104, 9.166, 0.416], [2.691, 8.294, 4.125], [9.578, 2.403, 7.459], [5.802, 7.026, 8.254], [5.437, 1.674, 7.113], [0.457, 2.105, 4.779], [10.13, 5.26, 7.822], [1.444, 5.018, 1.67], [4.242, 0.761, 9.64], [6.378, 2.765, 2.637], [9.374, 3.162, 2.19], [5.803, 5.786, 0.8], [5.641, 4.632, 6.455], [1.744, 8.071, 1.182]]}}, "run_times": ["a learned potential's quench at 7 K/ps in LAMMPS, 4 melts to a run, 4 runs (398 to 401 atoms): 4,022 to 4,281 s each on 4 vCPUs (AMD EPYC).", "a learned potential's quench of 6 small cells in LAMMPS (78 atoms): 286 s on 4 vCPUs (AMD EPYC).", "r²SCAN relaxation, 6 runs (78 to 81 atoms): 30 to 51 s each on 16 vCPUs (Intel Xeon).", "r²SCAN single point, 6 runs (78 to 81 atoms): 6 to 12 s each on 16 vCPUs (AMD EPYC, Intel Xeon).", "HSE06 single point, 6 runs (78 to 81 atoms): 20 to 64 s each on 16 vCPUs (Intel Xeon)."]}